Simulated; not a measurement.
{"property": "migration barrier of a dopant or an impurity", "host": "YOF", "host_structure": "rhombohedral", "guest": "Mo", "defect": "interstitial Mo", "charge": 6, "method": "r²SCAN, with plane waves and PAW, in a periodic supercell.", "migration_barrier_eV": null, "no_result": "In a supercell of 96 sites, the r²SCAN search found no endless path between compact forms of the defect, which doesn't show that the guest is immobile. It met forms in which the defect had broken up or the host had changed far from it, which it doesn't follow, the lowest at -0.45 eV from the lowest compact one.", "warnings_in_any_run_including_those_set_aside": {"cutoff_below_recommended": "The cutoff of 420 eV is below the recommended 500 eV.", "changed_orbitals": "An atom's p, d or f electrons moved to other orbitals or atoms between two SCF runs.", "changed_spin": "The magnetic moment of an atom or the cell changed by 0.2 Bohr magnetons between two SCF runs.", "neb_end_point": "The last end point is at least 1.874 eV higher than another geometry on the same side of the energy maximum, so the barrier from this end point is underestimated.", "neb_electronic_states": "The barrier may be based on energies from two different electronic states."}, "run_times": ["a first look at one charge, with several r²SCAN relaxations side by side, in the DFT code (97 atoms): 605 s on 16 vCPUs (AMD EPYC).", "a stretch of the search, which is many r²SCAN relaxations and elastic bands, in the DFT code, 5 runs (97 atoms): 3,551 to 7,580 s each on 16 vCPUs (AMD EPYC)."]}